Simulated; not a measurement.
{"formula": "Zr3Ni7P4", "space_group": "C2/m", "property": "orbital make-up of the electronic states", "method": {"name": "r²SCAN, with Löwdin's projections of the states", "program": "our DFT code", "known_error": "In our tests on 61 crystals, our DFT code and VASP agreed within 0.05 eV on a centre and 1 point on a share nine times in ten, but another choice of orbitals often changes a share by 10 to 60% of itself, and typically moves a centre by 0.1 eV, or by 0.3 for an early metal's d and 0.7 for a metal's p."}, "notes": ["Our DFT code projects the states on free atoms' orbitals, made orthogonal by Löwdin's method, and our own script averages over energy, so counts and shares are approximate.", "A shell's centre is the mean energy of the middle 80% of its filled states, over all its element's atoms, and its marks are the means around their 10% and 90% points. Its count includes its share of the bonds, so a formally empty shell has one too.", "Energies are from the Fermi level, and states are counted down to −12 eV, or −17 for Zr 4d and P 3p. A shell may have gaps between its marks, so its centre is a mean and needn't be a level. Weight in a distant band can pull a mark far out, and the centre too.", "Densities of states are of both spins, and are converged to about 5%, except beside narrow peaks and in dips. Those at the Fermi level are averaged over about 0.1 eV, so beside a steep edge they take in its tail.", "The rest of the states lies in shells that aren't named, such as most elements' outer s, or in no orbital, as between the atoms. Most metals' empty p shells aren't projected on, so their neighbours' counts and shares take in part of that weight."], "values": {"filled_shells": {"Zr 4d": {"electrons_per_atom": 3.2, "centre_eV": -3.31, "lower_mark_eV": -8.2, "upper_mark_eV": -0.7}, "Ni 3d": {"electrons_per_atom": 8.8, "centre_eV": -2.43, "lower_mark_eV": -4.4, "upper_mark_eV": -1.0}, "P 3p": {"electrons_per_atom": 3.9, "centre_eV": -5.32, "lower_mark_eV": -7.2, "upper_mark_eV": -1.8}}, "states_at_the_fermi_level_per_eV_per_atom": 0.47, "mean_states_per_eV_per_atom_in_ranges_from_the_fermi_level": {"−1.5 to 0 eV": 0.75, "−0.3 to 0 eV": 0.52, "0 to 0.3 eV": 0.49, "0 to 1.5 eV": 0.42}, "shares_at_the_fermi_level_percent": {"Ni 3d": 54, "Zr 4d": 24, "P 3p": 10, "the rest": 11}, "states_at_the_fermi_level_per_eV_per_atom_of_its_element": {"Zr 4d": 0.53, "Ni 3d": 0.51, "P 3p": 0.17}}, "structure": {"cell": {"a": 14, "b": 3.668, "c": 8.574, "beta": 125.61}, "sites": [["Zr", "2a", 0, 0, 0], ["Zr", "4i", 0.3201, 0, 0.3232], ["Ni", "2c", 0, 0, 0.5], ["Ni", "4i", 0.1664, 0, 0.4258], ["Ni", "4i", 0.3116, 0, 0.9786], ["Ni", "4i", 0.49, 0, 0.7094], ["P", "4i", 0.1095, 0, 0.8253], ["P", "4i", 0.3401, 0, 0.7384]], "relaxed_in": "r²SCAN", "starting_structure": "a guess, made by putting other elements into another crystal's structure, and relaxing or resizing it with learned potentials"}, "ground_state": {"method": "r²SCAN", "program": "our DFT code", "energy_above_hull_meV_per_atom": 0, "magnetic_order": "none"}, "notes_on_the_results": {"notes": ["Within 1.5 eV of the Fermi level the density of states, per eV and atom and averaged over about 0.1 eV, is highest (1.33) at the lower end of that range. Within 1.5 eV of the Fermi level it is lowest (0.20) at +0.60 eV."]}, "run_times": {"this_property": ["Our DFT code, r²SCAN single point with density of states (14 atoms, 11×11×11 k-mesh, 19×19×19 k-mesh for the density of states): 3.4 min on 16 vCPUs (AMD EPYC)."]}}